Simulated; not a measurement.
{"formula": "Mg2RhH5", "space_group": "P4/nmm", "property": "elastic stiffness", "method": {"name": "r²SCAN, from the stresses under small strains with the atoms relaxed, at 0 K", "program": "dft", "known_error": "In our tests of r²SCAN on semiconductors and insulators without moments, the bulk modulus was typically 6% from the measured one (167 crystals), and the shear modulus 4%, mostly too high (57)."}, "caution": "Some of these results are doubtful; see the notes after them.", "structure": {"origin_choice": 2, "cell": {"a": 4.571, "c": 6.825}, "sites": [["Mg", "2a", 0.75, 0.25, 0], ["Mg", "2b", 0.75, 0.25, 0.5], ["Rh", "2c", 0.25, 0.25, 0.2447], ["H", "2c", 0.25, 0.25, 0.9973], ["H", "8j", 0.0019, 0.0019, 0.7284]], "relaxed_in": "r²SCAN", "starting_structure": "a guess, made by putting other elements into another crystal's structure, and relaxing or resizing it with learned potentials"}, "values": {"bulk_modulus_GPa": null, "shear_modulus_GPa": null, "young_modulus_GPa": null, "poisson_ratio": null, "elastically_stable": null, "elastic_constants_GPa": null, "density_g_per_cm3": 3.65}, "ground_state": {"method": "r²SCAN", "program": "dft", "energy_above_hull_meV_per_atom": 0, "magnetic_order": "none"}, "notes_on_the_results": {"notes": ["Two cells with opposite strains lie on average 0.05 meV per atom lower than they would if their stress were linear in the strain, so the stresses give no reliable elastic constants. That happens where the structure is a shallow saddle at 0 K, so that a small strain of either sign tips its atoms off their places.", "A linear fit to the stresses all the same gives, in GPa, C₁₁ = 142, C₁₂ = 35.3, C₁₃ = 31.2, C₃₃ = 149, C₄₄ = 34.7, C₆₆ = 50.0 (atoms relaxed under strains of about 1%, x along a and y in the plane of a and b). Hill's mean of those gives a bulk modulus of 69.8 GPa and a shear modulus of 45.1 GPa. These numbers may be far off, and don't count as results.", "The remaining notes are on the crystal's structure and ground state.", "Learned potentials relaxed some other structures of this formula and put them higher, and DFT didn't calculate them, so one may still be lower.", "At its size, the gap in r²SCAN is typically 20 to 40% too narrow, by our tests, and can be under half the real one."]}, "run_times": {"this_property": ["r²SCAN relaxation in a fixed cell for the elastic constants, 5 runs (16 atoms, 384 k-points): from 7 s (3 steps) to 39 s (7 steps) on 16 vCPUs (Intel Xeon), summing to 1.8 min.", "r²SCAN single point for the elastic constants (16 atoms, 384 k-points): 13 s on 4 vCPUs (Intel Xeon).", "Together these used 30 vCPU-minutes."]}}